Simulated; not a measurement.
{"material": "P6₃/mmc Ti₃Al(0001) on Pm-3m Mg₃NF₃(100)", "family": "metals on semiconductors and insulators", "design": {"substrate": "Mg3NF3", "film": "Ti3Al", "fit": 1}, "method": "One abrupt interface between two stoichiometric slabs in vacuum, at 0 K, with the film strained to the substrate. Each crystal was relaxed beforehand in r²SCAN+rVV10 in VASP. The learned potential PET-MAD ranked its faces and endings, and with D3 chose the arrangement, and but for a ferromagnet set the film's thinning and inner displacements and each slab's far face, which DFT holds as they are. r²SCAN+rVV10 in our DFT code (PAW, 480 eV, dipole correction) relaxed up to 6 Å on each side of the interface, and the same atoms of each slab alone, for up to three pairs of endings. The values are those of the pair with the highest work of separation less what its two cuts cost in the potential. Band edges are those of the unstrained bulk crystals in HSE06, plus any spin–orbit shift from r²SCAN in VASP, lined up by the atoms' potentials in each slab's middle, and followed to the interface along any field there.", "check_against_measurements": {"summary": "The barriers were compared with published measurements on 249 pairs, whatever face was measured and with a pair's two barriers related by its measured gap, and were 0.45 eV off for electrons and 0.53 for holes (root mean square), with the largest misses on wide gaps. Their differences between two substrates under one metal beat predicting none, though for electrons only narrowly without the gaps of over 5 eV, but those between two metals on one substrate didn't: they were 0.44 eV off against 0.38, though 70% of those measured at 0.2 eV or more had the right sign. The works were compared with those of 62 pairs, mostly from liquid drops on ceramics or glass and then raised by 28% (the median by which the solid metals' calculated surface energies exceed their liquids' measured surface tensions), and were 0.76 J/m² too high on average, most of all on nitrides, SiC and diamond, and their differences were worse than predicting none (1.04 against 0.54 J/m²). The dipole is unchecked. Where two metals' barriers were calculated to differ by 0.65 eV or more, the measured difference was typically a third of that, so a ranking of metals is the calculation's, and may not hold in real contacts. The 25 electron barriers that were calculated at 0.6 eV or less, with 1.5 eV or more for holes, were 0.5 eV too low on average. About a fifth of the library was added after this comparison: most of its magnets, ordered alloys and semimetals, every crystal of over 24 atoms, and those with Pr, Nd or a noble gas. Eleven electron barriers with those metals, seven of them Cr's, were then 0.77 eV off, or 0.43 without Cr on BN, which was 2.2 eV too low. Three more were stopped unfinished.", "properties": {"electron barrier": {"bar": "missed, with an error in a change of substrate of 0.63 eV, against a bar of 0.40 and 1.31 for predicting no change", "least_change_taken_as_resolved": "0.65 eV"}, "hole barrier": {"bar": "missed, with an error in a change of substrate of 0.80 eV, against a bar of 0.40 and 1.71 for predicting no change", "least_change_taken_as_resolved": "0.8 eV"}}, "failed": {"a barrier's change between two metals on one substrate": "an error of 0.44 eV, against a bar of 0.40 and 0.38 for predicting no change", "work of separation": "an error in a change of 1.04 J/m², against a bar of 0.45 and 0.54 for predicting no change"}}, "known_limit": "Against measurements of liquid metals on crystals with a gap, this method's works of separation did worse than predicting no change. They are those of ideal, clean faces, and can be many times the measured ones, above all on diamond, SiC and nitrides. Where a line on other endings gives only their values, their warnings weren't printed. Such an ending may have a field, charge in its bands, next to no gap or rearranged atoms, as about half of those in a test of junctions did.", "warnings": ["Nothing tests whether the two crystals would react, or whether this interface could be grown. Other faces, endings or oxygen contents can give very different values."], "substrate": {"formula": "Mg3NF3", "space_group": "Pm-3m", "lattice_lengths_A": [4.181, 4.181, 4.181], "face": "(100)", "cells_in_the_ending": 1, "outer_planes_before_relaxing": "Mg₂NF, MgF₂ at 2.1 Å", "hse06_gap_eV": 5.48, "spin_orbit_coupling_included": false, "bare_ionisation_energy_eV": 6.04, "bare_electron_affinity_eV": 0.56}, "film": {"formula": "Ti3Al", "space_group": "P6_3/mmc", "lattice_lengths_A": [5.74, 5.74, 4.624], "face": "(0001)", "cells_in_the_ending": 1, "outer_planes_before_relaxing": "Ti₃Al, Ti₃Al at 2.3 Å", "bare_work_function_eV": 4.34}, "fit": "3 cells of Ti₃Al(0001) on 5 of Mg₃NF₃(100), with [11-20] along [011], in 87.4 Å² and 235 atoms; the film is strained by +3.0% and −0.9% in the plane and −0.5% along its normal", "values": {"electron_barrier_eV": 1.86, "hole_barrier_eV": 3.62, "work_of_separation_J_per_m2": 1.39, "shortest_distance_across_A": 2.02, "interface_dipole_eV": 1.93}, "standard_errors": {}, "definitions": {"electron_barrier_eV": "The substrate's conduction edge less the Fermi level.", "hole_barrier_eV": "The Fermi level less the substrate's valence edge.", "work_of_separation_J_per_m2": "The energy to part the interface into two relaxed slabs, with the film still strained.", "shortest_distance_across_A": "The shortest distance between an atom of the substrate and one of the film.", "interface_dipole_eV": "How far joining raises the film's levels against the substrate's, from where a common vacuum level puts them."}, "search": ["the learned potential PET-MAD, with D3's dispersion, relaxed 32 placings of 2 pairs of endings, and has a work of separation of 1.57 J/m² for this one", "Mg₃NF₃ ends, before relaxing and in one cell of its face, in Mg₂NF, MgF₂ at 2.1 Å", "Ti₃Al ends, before relaxing and in one cell of its face, in Ti₃Al, Ti₃Al at 2.3 Å"], "other_endings": ["in the same DFT with Mg₃NF₃ ending in MgF₂, Mg₂NF at 2.1 Å, which ranks 0.57 J/m² behind: electron barrier 2.25 eV, hole barrier 3.24 eV, dipole +2.25 eV and work of separation 0.82 J/m²"], "bonding": "shortest distance across 2.02 Å (Ti–N, the film's atom first); contacts within 1.17 times their covalent radii and 0.7 Å of both atoms' shortest: Ti–N 4.6 per nm² at 2.02–2.15 Å, Ti–Mg 10.3 per nm² at 2.78–3.45 Å, Al–Mg 3.4 per nm² at 2.79–2.98 Å", "structure": {"cell_A": [[4.181, 4.181, 0.0], [-12.544, 8.362, 0.0], [0.0, 0.0, 44.8]], "symbols": "Mg F F Mg Mg N F Mg F F Mg Mg N F Mg F F Mg Mg N F Mg F F Mg Mg N F Mg F F Mg Mg N F Mg F F Mg Mg N F Mg F F Mg Mg N F Mg F F Mg Mg N F Mg F F Mg Mg N F Mg F F Mg Mg N F Mg F F Mg Mg N F Mg F F Mg Mg N F Mg F F Mg Mg N F Mg F F Mg Mg N F Mg F F Mg Mg N F Mg F F Mg Mg N F Mg F F Mg Mg N F Mg F F Mg Mg N F Mg F F Mg Mg N F Mg F F Mg Mg N F Mg F F Mg Mg N F Mg F F Mg Mg N F Mg F F Mg Mg N F Mg F F Mg Mg N F Mg F F Mg Mg N F Ti Ti Ti Al Ti Ti Ti Al Ti Ti Ti Al Ti Ti Ti Al Ti Ti Ti Al Ti Ti Ti Al Ti Ti Ti Al Ti Ti Ti Al Ti Ti Ti Al Ti Ti Ti Al Ti Ti Ti Al Ti Ti Ti Al Ti Ti Ti Al Ti Ti Ti Al Ti Ti Ti Al", "substrate_atoms": 175, "positions_from_the_learned_potential_A": [[-6.28, 10.45, 7.1], [-6.28, 8.36, 7.04], [-8.37, 10.45, 7.04], [-8.37, 10.45, 9.13], [-6.28, 8.36, 9.13], [-6.28, 10.45, 9.16], [-8.37, 8.36, 9.17], [-6.27, 10.45, 11.25], [-6.28, 8.36, 11.25], [-8.36, 10.45, 11.25], [-8.36, 10.45, 13.35], [-6.27, 8.36, 13.35], [-6.27, 10.45, 13.35], [-8.36, 8.36, 13.35], [-6.27, 10.45, 15.44], [-6.27, 8.36, 15.44], [-8.36, 10.45, 15.44], [-8.36, 10.45, 17.53], [-6.27, 8.36, 17.53], [-6.27, 10.45, 17.53], [-8.36, 8.36, 17.53], [-6.27, 10.45, 19.62], [-6.27, 8.36, 19.62], [-8.36, 10.45, 19.62], [-8.35, 10.46, 21.71], [-6.27, 8.37, 21.72], [-6.25, 10.45, 21.73], [-8.35, 8.37, 21.74], [-6.23, 10.47, 23.82], [-6.26, 8.38, 23.96], [-8.3, 10.47, 23.8], [-8.39, 10.58, 25.84], [-6.26, 8.42, 26.1], [-6.33, 10.6, 26.08], [-8.31, 8.41, 25.77], [-2.09, 6.27, 7.1], [-2.1, 4.18, 7.04], [-4.19, 6.27, 7.04], [-4.18, 6.27, 9.13], [-2.1, 4.18, 9.13], [-2.09, 6.27, 9.16], [-4.18, 4.18, 9.17], [-2.09, 6.27, 11.25], [-2.09, 4.18, 11.25], [-4.18, 6.27, 11.25], [-4.18, 6.27, 13.35], [-2.09, 4.18, 13.35], [-2.09, 6.27, 13.35], [-4.18, 4.18, 13.35], [-2.09, 6.27, 15.44], [-2.09, 4.18, 15.44], [-4.18, 6.27, 15.44], [-4.18, 6.27, 17.53], [-2.09, 4.18, 17.53], [-2.09, 6.27, 17.53], [-4.18, 4.18, 17.53], [-2.09, 6.27, 19.62], [-2.09, 4.18, 19.62], [-4.18, 6.27, 19.62], [-4.19, 6.27, 21.71], [-2.09, 4.17, 21.68], [-2.09, 6.26, 21.72], [-4.19, 4.18, 21.76], [-2.06, 6.23, 23.77], [-2.09, 4.14, 23.82], [-4.19, 6.27, 23.81], [-4.18, 6.26, 25.8], [-2.15, 4.09, 25.85], [-2.17, 6.13, 25.97], [-4.22, 4.05, 25.5], [-6.28, 6.27, 7.1], [-2.1, 8.36, 7.04], [-8.37, 6.27, 7.04], [-8.37, 6.27, 9.13], [-2.1, 8.36, 9.13], [-6.28, 6.27, 9.16], [-4.18, 8.36, 9.17], [-6.27, 6.27, 11.25], [-2.09, 8.36, 11.25], [-8.36, 6.27, 11.25], [-8.36, 6.27, 13.35], [-2.09, 8.36, 13.35], [-6.27, 6.27, 13.35], [-4.18, 8.36, 13.35], [-6.27, 6.27, 15.44], [-2.09, 8.36, 15.44], [-8.36, 6.27, 15.44], [-8.36, 6.27, 17.53], [-2.09, 8.36, 17.53], [-6.27, 6.27, 17.53], [-4.18, 8.36, 17.53], [-6.27, 6.27, 19.62], [-2.09, 8.36, 19.62], [-8.36, 6.27, 19.62], [-8.36, 6.28, 21.69], [-2.1, 8.36, 21.72], [-6.29, 6.27, 21.75], [-4.18, 8.36, 21.75], [-6.33, 6.28, 23.84], [-2.14, 8.33, 23.87], [-8.36, 6.3, 23.97], [-8.35, 6.33, 26.15], [-2.07, 8.27, 25.95], [-6.19, 6.22, 26.04], [-4.18, 8.39, 25.76], [2.09, 2.09, 7.1], [-10.46, 8.36, 7.04], [-0.0, 2.09, 7.04], [-0.0, 2.09, 9.13], [-10.46, 8.36, 9.13], [2.09, 2.09, 9.16], [4.18, 4.18, 9.17], [2.09, 2.09, 11.25], [-10.46, 8.36, 11.25], [-0.0, 2.09, 11.25], [0.0, 2.09, 13.35], [-10.45, 8.36, 13.35], [2.09, 2.09, 13.35], [0.0, 0.0, 13.35], [2.09, 2.09, 15.44], [-10.45, 8.36, 15.44], [0.0, 2.09, 15.44], [0.0, 2.09, 17.53], [-10.45, 8.36, 17.53], [2.09, 2.09, 17.53], [0.0, 0.0, 17.53], [2.09, 2.09, 19.62], [-10.45, 8.36, 19.62], [0.0, 2.09, 19.62], [0.0, 2.1, 21.7], [-10.44, 8.37, 21.71], [2.1, 2.1, 21.71], [-12.53, 8.37, 21.75], [2.09, 2.14, 23.76], [-10.4, 8.37, 23.81], [-0.03, 2.15, 23.82], [0.07, 2.12, 25.97], [-10.44, 8.51, 25.86], [2.15, 2.18, 25.84], [0.02, 0.1, 25.5], [-2.09, 2.09, 7.1], [2.08, 4.18, 7.04], [-0.0, 6.27, 7.04], [-0.0, 6.27, 9.13], [2.09, 4.18, 9.13], [-2.09, 2.09, 9.16], [-0.0, 4.18, 9.17], [-2.09, 2.09, 11.25], [2.09, 4.18, 11.25], [-0.0, 6.27, 11.25], [0.0, 6.27, 13.35], [2.09, 4.18, 13.35], [-2.09, 2.09, 13.35], [0.0, 4.18, 13.35], [-2.09, 2.09, 15.44], [2.09, 4.18, 15.44], [0.0, 6.27, 15.44], [0.0, 6.27, 17.53], [2.09, 4.18, 17.53], [-2.09, 2.09, 17.53], [0.0, 4.18, 17.53], [-2.09, 2.09, 19.62], [2.09, 4.18, 19.62], [0.0, 6.27, 19.62], [-0.0, 6.26, 21.69], [2.09, 4.19, 21.67], [-2.1, 2.09, 21.7], [-0.0, 4.18, 21.71], [-2.09, 2.08, 23.76], [2.07, 4.24, 23.8], [-0.0, 6.19, 23.86], [-0.05, 6.21, 26.02], [2.1, 4.2, 25.88], [-2.09, 2.08, 26.05], [-0.01, 4.17, 25.74], [-6.88, 11.31, 37.66], [-8.44, 6.45, 37.66], [-9.12, 9.07, 37.66], [-6.31, 8.5, 37.76], [-4.74, 8.97, 35.45], [-7.5, 9.7, 35.46], [-6.77, 6.94, 35.45], [-9.56, 7.58, 35.39], [-6.94, 11.3, 33.13], [-8.38, 6.4, 33.13], [-9.1, 9.14, 33.13], [-6.31, 8.51, 33.13], [-4.74, 8.9, 31.0], [-7.54, 9.68, 30.85], [-6.69, 6.9, 30.94], [-9.63, 7.61, 30.91], [-6.57, 10.92, 28.04], [-8.3, 6.36, 29.07], [-9.04, 9.04, 28.61], [-6.32, 8.46, 28.85], [-5.49, 5.74, 37.66], [-2.87, 5.06, 37.66], [-3.55, 7.67, 37.66], [-0.73, 7.1, 37.76], [-3.35, 3.39, 35.45], [-6.1, 4.12, 35.46], [-1.2, 5.55, 35.45], [-3.98, 6.18, 35.39], [-5.54, 5.73, 33.13], [-2.81, 5.01, 33.13], [-3.53, 7.75, 33.13], [-0.74, 7.11, 33.13], [-3.18, 3.42, 30.83], [-6.13, 4.13, 30.84], [-1.15, 5.66, 30.72], [-3.96, 6.14, 30.68], [-5.86, 6.02, 28.01], [-2.41, 5.85, 27.99], [-3.64, 8.0, 28.65], [-4.62, 3.5, 28.6], [0.09, 4.34, 37.66], [2.71, 3.66, 37.66], [-2.16, 2.1, 37.66], [0.66, 1.53, 37.76], [-10.32, 10.36, 35.45], [-0.53, 2.73, 35.46], [-12.35, 8.33, 35.45], [1.59, 4.79, 35.39], [0.03, 4.33, 33.13], [2.76, 3.61, 33.13], [-2.14, 2.17, 33.13], [0.65, 1.54, 33.13], [-10.34, 10.39, 30.84], [-0.47, 2.69, 30.79], [-12.38, 8.26, 30.87], [1.61, 4.82, 30.75], [-0.03, 4.3, 28.6], [2.73, 3.37, 28.59], [-2.04, 2.05, 28.07], [0.68, 1.28, 28.62]], "relaxed_positions_A": [[-6.28, 10.45, 7.1], [-6.28, 8.36, 7.04], [-8.37, 10.45, 7.04], [-8.37, 10.45, 9.13], [-6.28, 8.36, 9.13], [-6.28, 10.45, 9.16], [-8.37, 8.36, 9.17], [-6.27, 10.45, 11.25], [-6.28, 8.36, 11.25], [-8.36, 10.45, 11.25], [-8.36, 10.45, 13.35], [-6.27, 8.36, 13.35], [-6.27, 10.45, 13.35], [-8.36, 8.36, 13.35], [-6.27, 10.45, 15.44], [-6.27, 8.36, 15.44], [-8.36, 10.45, 15.44], [-8.36, 10.45, 17.53], [-6.27, 8.36, 17.53], [-6.27, 10.45, 17.53], [-8.36, 8.36, 17.53], [-6.27, 10.45, 19.62], [-6.27, 8.36, 19.62], [-8.36, 10.45, 19.62], [-8.35, 10.46, 21.72], [-6.27, 8.37, 21.75], [-6.26, 10.45, 21.73], [-8.35, 8.36, 21.72], [-6.23, 10.46, 23.85], [-6.26, 8.37, 23.91], [-8.3, 10.46, 23.78], [-8.41, 10.56, 25.84], [-6.26, 8.4, 26.12], [-6.33, 10.59, 26.09], [-8.31, 8.4, 25.73], [-2.09, 6.27, 7.1], [-2.1, 4.18, 7.04], [-4.19, 6.27, 7.04], [-4.18, 6.27, 9.13], [-2.1, 4.18, 9.13], [-2.09, 6.27, 9.16], [-4.18, 4.18, 9.17], [-2.09, 6.27, 11.25], [-2.09, 4.18, 11.25], [-4.18, 6.27, 11.25], [-4.18, 6.27, 13.35], [-2.09, 4.18, 13.35], [-2.09, 6.27, 13.35], [-4.18, 4.18, 13.35], [-2.09, 6.27, 15.44], [-2.09, 4.18, 15.44], [-4.18, 6.27, 15.44], [-4.18, 6.27, 17.53], [-2.09, 4.18, 17.53], [-2.09, 6.27, 17.53], [-4.18, 4.18, 17.53], [-2.09, 6.27, 19.62], [-2.09, 4.18, 19.62], [-4.18, 6.27, 19.62], [-4.19, 6.27, 21.73], [-2.1, 4.17, 21.69], [-2.09, 6.27, 21.72], [-4.19, 4.18, 21.72], [-2.06, 6.25, 23.8], [-2.1, 4.14, 23.79], [-4.2, 6.26, 23.8], [-4.18, 6.24, 25.8], [-2.1, 4.09, 25.81], [-2.17, 6.13, 25.99], [-4.23, 4.06, 25.55], [-6.28, 6.27, 7.1], [-2.1, 8.36, 7.04], [-8.37, 6.27, 7.04], [-8.37, 6.27, 9.13], [-2.1, 8.36, 9.13], [-6.28, 6.27, 9.16], [-4.18, 8.36, 9.17], [-6.27, 6.27, 11.25], [-2.09, 8.36, 11.25], [-8.36, 6.27, 11.25], [-8.36, 6.27, 13.35], [-2.09, 8.36, 13.35], [-6.27, 6.27, 13.35], [-4.18, 8.36, 13.35], [-6.27, 6.27, 15.44], [-2.09, 8.36, 15.44], [-8.36, 6.27, 15.44], [-8.36, 6.27, 17.53], [-2.09, 8.36, 17.53], [-6.27, 6.27, 17.53], [-4.18, 8.36, 17.53], [-6.27, 6.27, 19.62], [-2.09, 8.36, 19.62], [-8.36, 6.27, 19.62], [-8.36, 6.27, 21.72], [-2.1, 8.36, 21.74], [-6.28, 6.27, 21.75], [-4.18, 8.36, 21.73], [-6.34, 6.28, 23.86], [-2.13, 8.33, 23.86], [-8.37, 6.28, 23.9], [-8.35, 6.3, 26.21], [-2.1, 8.25, 25.97], [-6.2, 6.21, 26.05], [-4.18, 8.37, 25.72], [2.09, 2.09, 7.1], [-10.46, 8.36, 7.04], [-0.0, 2.09, 7.04], [-0.0, 2.09, 9.13], [-10.46, 8.36, 9.13], [2.09, 2.09, 9.16], [4.18, 4.18, 9.17], [2.09, 2.09, 11.25], [-10.46, 8.36, 11.25], [-0.0, 2.09, 11.25], [0.0, 2.09, 13.35], [-10.45, 8.36, 13.35], [2.09, 2.09, 13.35], [0.0, 0.0, 13.35], [2.09, 2.09, 15.44], [-10.45, 8.36, 15.44], [0.0, 2.09, 15.44], [0.0, 2.09, 17.53], [-10.45, 8.36, 17.53], [2.09, 2.09, 17.53], [0.0, 0.0, 17.53], [2.09, 2.09, 19.62], [-10.45, 8.36, 19.62], [0.0, 2.09, 19.62], [-0.0, 2.09, 21.71], [-10.44, 8.36, 21.72], [2.1, 2.1, 21.7], [-12.54, 8.37, 21.7], [2.07, 2.13, 23.76], [-10.41, 8.36, 23.8], [-0.04, 2.12, 23.78], [0.07, 2.11, 25.99], [-10.42, 8.51, 25.89], [2.12, 2.17, 25.8], [0.0, 0.08, 25.55], [-2.09, 2.09, 7.1], [2.08, 4.18, 7.04], [-0.0, 6.27, 7.04], [-0.0, 6.27, 9.13], [2.09, 4.18, 9.13], [-2.09, 2.09, 9.16], [-0.0, 4.18, 9.17], [-2.09, 2.09, 11.25], [2.09, 4.18, 11.25], [-0.0, 6.27, 11.25], [0.0, 6.27, 13.35], [2.09, 4.18, 13.35], [-2.09, 2.09, 13.35], [0.0, 4.18, 13.35], [-2.09, 2.09, 15.44], [2.09, 4.18, 15.44], [0.0, 6.27, 15.44], [0.0, 6.27, 17.53], [2.09, 4.18, 17.53], [-2.09, 2.09, 17.53], [0.0, 4.18, 17.53], [-2.09, 2.09, 19.62], [2.09, 4.18, 19.62], [0.0, 6.27, 19.62], [-0.0, 6.26, 21.71], [2.09, 4.19, 21.69], [-2.1, 2.09, 21.7], [-0.01, 4.18, 21.69], [-2.09, 2.07, 23.79], [2.07, 4.23, 23.76], [-0.01, 6.23, 23.83], [-0.05, 6.21, 26.05], [2.07, 4.19, 25.86], [-2.09, 2.08, 26.03], [-0.02, 4.18, 25.63], [-6.85, 11.33, 37.74], [-8.41, 6.47, 37.74], [-9.09, 9.08, 37.75], [-6.27, 8.51, 37.85], [-4.71, 8.98, 35.54], [-7.46, 9.71, 35.55], [-6.73, 6.96, 35.54], [-9.52, 7.59, 35.48], [-6.9, 11.32, 33.21], [-8.35, 6.42, 33.21], [-9.07, 9.16, 33.21], [-6.28, 8.52, 33.21], [-4.7, 8.9, 31.08], [-7.46, 9.71, 30.94], [-6.66, 6.94, 31.02], [-9.6, 7.63, 31.01], [-6.6, 10.93, 28.06], [-8.32, 6.35, 29.11], [-9.0, 9.09, 28.77], [-6.27, 8.46, 28.91], [-5.45, 5.75, 37.74], [-2.83, 5.07, 37.74], [-3.51, 7.69, 37.75], [-0.7, 7.12, 37.85], [-3.31, 3.41, 35.54], [-6.07, 4.14, 35.55], [-1.16, 5.56, 35.54], [-3.95, 6.2, 35.48], [-5.51, 5.74, 33.21], [-2.77, 5.02, 33.21], [-3.49, 7.77, 33.21], [-0.7, 7.13, 33.21], [-3.15, 3.44, 30.88], [-6.09, 4.17, 30.92], [-1.17, 5.68, 30.82], [-3.93, 6.16, 30.8], [-5.86, 6.01, 28.04], [-2.42, 5.67, 28.07], [-3.58, 7.95, 28.72], [-4.66, 3.34, 28.69], [0.12, 4.36, 37.74], [2.74, 3.68, 37.74], [-2.12, 2.12, 37.75], [0.7, 1.54, 37.85], [-10.28, 10.38, 35.54], [-0.49, 2.75, 35.55], [-12.31, 8.35, 35.54], [1.63, 4.8, 35.48], [0.07, 4.35, 33.21], [2.8, 3.63, 33.21], [-2.1, 2.19, 33.21], [0.69, 1.56, 33.21], [-10.31, 10.43, 30.92], [-0.48, 2.68, 30.89], [-12.32, 8.28, 30.94], [1.65, 4.84, 30.86], [-0.02, 4.38, 28.72], [2.82, 3.46, 28.65], [-2.06, 2.13, 28.06], [0.72, 1.35, 28.7]], "largest_force_eV_per_A": 0.051}, "run_times": ["structure search with the learned potential PET-MAD and D3 (235 atoms): 555 s on 16 vCPUs (AMD EPYC).", "r²SCAN+rVV10 potentials and edges of a bulk crystal in our DFT code (7 atoms): 17 s on 16 vCPUs (Intel Xeon).", "HSE06 band edges of a bulk crystal in our DFT code (7 atoms): 4 s on 16 vCPUs (Intel Xeon).", "r²SCAN+rVV10 relaxation of a slab in our DFT code, 5 runs (60 to 235 atoms): 88 to 2,635 s each on 16 vCPUs (AMD EPYC, Intel Xeon).", "r²SCAN+rVV10 single point of a slab in our DFT code, 5 runs (60 to 235 atoms): 51 to 630 s each on 16 vCPUs (AMD EPYC, Intel Xeon)."]}